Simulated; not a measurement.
{"series": "Local modes of La_Hf–N_O in polar orthorhombic HfO₂, by charge", "what_changes": "the charge", "about": "These values are gathered from the members' own records, and the series may have further members that aren't given here. A pair of members is compared in the methods that have both. The methods disagree on it if two put it in opposite orders, each by more than any stated margin, and it's otherwise too close to tell if one is within that margin. Signs are counted likewise. A percentage is null where the mean size is within the margin. Agreement between methods doesn't show that they're right.", "quantities": [{"quantity": "the harmonic wavenumber of the highest local vibrational mode of the defect's light atoms and their neighbours, in cm⁻¹", "methods_and_checks": ["Plane-wave PAW DFT in VASP, by finite displacements, in cells of 64 to 224 sites. Each method relaxes the defect itself, on one fixed lattice. A mode counts as local only outside the host's phonon bands, so a defect with none may still vibrate faster than one whose mode lies in a gap between them. Another method's value is for the mode that is highest in r²SCAN, though it may not be that method's own highest. It's r²SCAN's value times their ratio, which may be from a smaller cell or fewer k-points. A small v is a vacancy. For modes of heavier atoms, r²SCAN passed a check against 45 measured lines in semiconductors, with none in an oxide. It found no mode for one. Its harmonic values of the rest were 2.0% off on average and 9% at worst, and its changes between defects in one host were 8% off, with the right sign in 269 of the 270 that were over 3%. HSE06 was about 2% off, and PBEsol and RPBE 3 to 4% too low."], "members": [{"member": "0", "note": "In r²SCAN it lies 2% above the host's phonon bands, but so near them that the longest longitudinal optical waves, which the cell lacks, may reach it. The light atom with the largest share is N (42%), which is nearest to O at 1.53 Å and Hf at 2.11 Å. Its form may be metastable in r²SCAN.", "r²SCAN": 803.0, "PBEsol": 810.0, "RPBE": 783.0}, {"member": "+1", "note": "In r²SCAN it lies 28% above the host's phonon bands. The light atom with the largest share is N (54%), which is nearest to O at 1.39 Å and Hf at 2.17 Å.", "r²SCAN": 1010.0, "HSE06": 1090.0, "PBEsol": 1011.0, "RPBE": 984.0}, {"member": "+2", "note": "In r²SCAN it lies 19% above the host's phonon bands. The light atom with the largest share is N (59%), which is nearest to O at 1.45 Å and O at 1.48 Å.", "r²SCAN": 934.0, "HSE06": 996.0, "PBEsol": 914.0, "RPBE": 907.0}], "agreement": {"margin": 10.0, "all methods": {"on_each_member's_sign": {"agree": 3, "disagree": 0}, "on_each_pair's_order": {"agree": 3, "disagree": 0}}, "PBEsol against r²SCAN": {"on_each_member's_sign": {"agree": 3, "disagree": 0}, "on_each_pair's_order": {"agree": 3, "disagree": 0}, "mean_difference": -4.0, "mean_absolute_difference_as_percent_of_the_mean_size": 1.0, "mean_absolute_difference_in_changes_between_members_as_percent_of_their_mean_size": 13.0}, "RPBE against r²SCAN": {"on_each_member's_sign": {"agree": 3, "disagree": 0}, "on_each_pair's_order": {"agree": 3, "disagree": 0}, "mean_difference": -24.3, "mean_absolute_difference_as_percent_of_the_mean_size": 2.7, "mean_absolute_difference_in_changes_between_members_as_percent_of_their_mean_size": 3.4}, "HSE06 against r²SCAN": {"on_each_member's_sign": {"agree": 2, "disagree": 0}, "on_each_pair's_order": {"agree": 1, "disagree": 0}, "mean_difference": 71.0, "mean_absolute_difference_as_percent_of_the_mean_size": 7.3, "mean_absolute_difference_in_changes_between_members_as_percent_of_their_mean_size": 23.7}}}]}